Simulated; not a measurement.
{"formula": "Ba2Bi2O7", "space_group": "Imma", "property": "surface energy and band edges", "of": {"face": "(0 1 1)", "terminations": ["half a plane of O, with 2 O at 0.32 Å beneath it as cut", "half a plane of O, with 3 O at 1.38 Å beneath it as cut"]}, "method": {"name": "r²SCAN on a slab", "program": "dft"}, "notes": ["The cut leaves half of one plane on each side, and a face that ends in a whole plane can have very different values.", "The cut breaks 7.3 Ba–O (2.54 to 3.02 Å) and 7.3 Bi–O (2.03 to 2.17 Å) bonds per nm², for the two new faces together.", "The slab's two sides differ, so its energy and stress are their means, and any pair of numbers is in the order of the terminations.", "The slab is bare and stoichiometric. A learned potential (PET-OMat) chose its cut.", "The values leave out spin–orbit coupling."], "caution": "Some of these results are doubtful; see the notes after them.", "values": {"mean_surface_energy_J_per_m2": null, "ionisation_energy_eV": null, "electron_affinity_eV": null}, "structure": {"cell": {"a": 8.011, "b": 11.038, "c": 8.175}, "sites": [["Ba", "4a", 0, 0, 0], ["Ba", "4c", 0.25, 0.25, 0.25], ["Bi", "4b", 0, 0, 0.5], ["Bi", "4d", 0.25, 0.25, 0.75], ["O", "4e", 0, 0.25, 0.8512], ["O", "8h", 0, 0.0915, 0.2851], ["O", "16j", 0.204, 0.1192, 0.5673]], "relaxed_in": "r²SCAN", "starting_structure": "a guess, made by putting other elements into another crystal's structure, and relaxing or resizing it with learned potentials", "slab": {"atoms": 132, "thickness_A": 19.7, "surface_cell": {"a": 7.95, "b": 13.84, "gamma": 90.5}}}, "ground_state": {"method": "r²SCAN", "program": "dft", "energy_above_hull_meV_per_atom": 0, "magnetic_order": "none"}, "notes_on_the_results": {"notes": ["As cut, the slab has an electric field inside, from a polar cut or from charge that passes between its sides, and it wasn't relaxed. Another termination of this face needn't have one. Such a field tilts a slab's levels, and makes its energy depend on its thickness. So its figures are unreliable, and none is given as a value.", "The remaining notes are on the crystal's structure and ground state.", "At its size, the gap in r²SCAN is typically 20 to 40% too narrow, by our tests, and can be under half the real one."], "on_the_method": {"known_error": "None applies, since it gives no value."}}, "run_times": {"this_property": ["The learned potential PET-OMat, first guess at the structure, which DFT may not use (22 atoms): 13 s on 4 vCPUs (Intel Xeon).", "The learned potential PET-OMat, screening and relaxations of candidate slabs, 5 runs (at most 128 atoms): from 92 s (1 face) to 9.1 min (12 faces) on 16 vCPUs, summing to 18 min.", "r²SCAN single point, 25 runs: from 32 s (44 atoms, 48 k-points) to 12 min (132 atoms, 28 k-points, cell with vacuum) on 16 vCPUs (AMD EPYC), summing to 84 min.", "r²SCAN single point, 5 runs (22 atoms): from 31 s (96 k-points) to 46 s (108 k-points) on 4 vCPUs (AMD EPYC), summing to 3.1 min.", "r²SCAN relaxation in a fixed cell, 3 runs (cell with vacuum): from 66 s (66 atoms, 6 k-points, 7 steps) to 8.5 min (110 atoms, 20 k-points, 9 steps) on 16 vCPUs, summing to 13 min.", "r²SCAN single point with band energies (110 atoms, 35 k-points, bands at 14 k-points, cell with vacuum): 6.8 min on 16 vCPUs (AMD EPYC).", "r²SCAN single point with band energies, 2 runs (22 atoms, bands at 1 k-point): 16 s (48 k-points) and 22 s (4×4×4 k-mesh) on 4 vCPUs (AMD EPYC).", "HSE06 single point with band energies (22 atoms, 48 k-points, bands at 3 k-points): 60 s on 16 vCPUs (AMD EPYC).", "Together these used 33 vCPU-hours.", "These runs were for 8 cuts of its faces together."]}}